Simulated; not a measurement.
{"series": "On the (111) face of a bixbyite oxide, AlCl₃ converts the oxide: a metal atom leaves with Cl ligands, and the rest of the reagent stays", "what_changes": "the compound", "about": "These values are gathered from the members' own records, and the series may have further members that aren't given here. A pair of members is compared in the methods that have both. The methods disagree on it if two put it in opposite orders, each by more than any stated margin, and it's otherwise too close to tell if one is within that margin. Signs are counted likewise. A percentage is null where the mean size is within the margin. Agreement between methods doesn't show that they're right.", "quantities": [{"quantity": "the energy of the conversion, in eV", "methods_and_checks": ["A model of a step in thermal atomic layer etching. Materials and reagents are varied systematically, so this pair needn't be a known or workable etch. Each value is the energy of its equation's right side less the left, so a large positive one is a very unfavourable step. What isn't in square brackets is a gas. Each gas is the one written molecule, though some would condense or form dimers, as those of Al and Ga do strongly. A conversion counts from the free reagent and the bare surface, so it includes the binding of all that stays. The merely adsorbed reagent may lie far lower, so a negative value doesn't show that the oxide is etched. Plane-wave PAW DFT, with no zero-point terms. Learned potentials proposed the structures, r²SCAN+rVV10 converged them, and any other method is a single point on those. RPBE has no dispersion term, so can put a state that dispersion binds, as it does a large adsorbed molecule, far too high. This sort of step hasn't been checked against measurements on surfaces. With two or more ligands on the atom, one search alone can miss a far lower form. "], "members": [{"member": "In₂O₃", "note": "[surface] + AlCl₃ → [converted surface] + InCl₃.", "r²SCAN+rVV10": -0.76, "HSE06-D3(BJ)": -0.83, "rev-vdW-DF2": -0.99, "RPBE": -1.1, "ωB97M-V": -0.85}, {"member": "Sc₂O₃", "note": "[surface] + AlCl₃ → [converted surface] + ScCl₃.", "r²SCAN+rVV10": 0.59, "HSE06-D3(BJ)": 0.72, "rev-vdW-DF2": 0.55, "RPBE": 0.38, "ωB97M-V": 0.61}, {"member": "Y₂O₃", "note": "[surface] + AlCl₃ → [converted surface] + YCl₃.", "r²SCAN+rVV10": 0.62, "HSE06-D3(BJ)": 0.76, "rev-vdW-DF2": 0.64, "RPBE": 0.38, "ωB97M-V": 0.61}], "agreement": {"margin": 0.03, "all methods but RPBE": {"on_each_member's_sign": {"agree": 3, "disagree": 0}, "on_each_pair's_order": {"agree": 2, "disagree": 0, "too_close_to_tell": 1}}, "all methods": {"on_each_member's_sign": {"agree": 3, "disagree": 0}, "on_each_pair's_order": {"agree": 2, "disagree": 0, "too_close_to_tell": 1}}, "HSE06-D3(BJ) against r²SCAN+rVV10": {"on_each_member's_sign": {"agree": 3, "disagree": 0}, "on_each_pair's_order": {"agree": 2, "disagree": 0, "too_close_to_tell": 1}, "mean_difference": 0.0667, "mean_absolute_difference_as_percent_of_the_mean_size": 17.3, "mean_absolute_difference_in_changes_between_members_as_percent_of_their_mean_size": 15.2}, "rev-vdW-DF2 against r²SCAN+rVV10": {"on_each_member's_sign": {"agree": 3, "disagree": 0}, "on_each_pair's_order": {"agree": 2, "disagree": 0, "too_close_to_tell": 1}, "mean_difference": -0.0833, "mean_absolute_difference_as_percent_of_the_mean_size": 14.7, "mean_absolute_difference_in_changes_between_members_as_percent_of_their_mean_size": 18.1}, "ωB97M-V against r²SCAN+rVV10": {"on_each_member's_sign": {"agree": 3, "disagree": 0}, "on_each_pair's_order": {"agree": 2, "disagree": 0, "too_close_to_tell": 1}, "mean_difference": -0.0267, "mean_absolute_difference_as_percent_of_the_mean_size": 6.1, "mean_absolute_difference_in_changes_between_members_as_percent_of_their_mean_size": 8.0}, "RPBE against r²SCAN+rVV10": {"on_each_member's_sign": {"agree": 3, "disagree": 0}, "on_each_pair's_order": {"agree": 2, "disagree": 0, "too_close_to_tell": 1}, "mean_difference": -0.263, "mean_absolute_difference_as_percent_of_the_mean_size": 40.1, "mean_absolute_difference_in_changes_between_members_as_percent_of_their_mean_size": 9.4}}}]}